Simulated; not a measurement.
{"material": "amorphous Ge₃₂Si₁₆Sb₇Te₂₃.₄Se₂₁.₆", "family": "chalcogenide glasses", "design": {"Ge": 32, "As": 0, "Sb": 7, "Si": 16, "Ga": 0, "chalcogens": {"Te": 52, "Se": 48}}, "nominal_atomic_percent": {"Ge": 32, "Si": 16, "Sb": 7, "Te": 23.4, "Se": 21.6}, "method": "One small cell of this glass, which a learned potential quenched from the melt. r²SCAN-D3 in the DFT code relaxed the atoms without spin, in a cell whose volume the potential had set, and HSE06 was run on the result. A gap lies between a cell's highest filled and lowest empty levels at Γ. The gap without tail states leaves about four orbitals per hundred atoms out of each band. The formation energy is from the elements' crystals, with no correction. The quench is many orders of magnitude faster than any real melt's, and the glass has no hydrogen or pores, so a deposited film may be denser or lighter. This composition may crystallise or unmix when it is really melted. In tests r²SCAN-D3 lowered the potential's resting cells by 20 to 75 meV/atom, so the potential's structures are approximate.", "check_against_measurements": "None of these values has been checked against measurements.", "atoms_in_the_cell": {"Ge": 26, "Sb": 4, "Se": 17, "Si": 13, "Te": 19}, "shows_crystalline_order": false, "formation_energy_ev_per_atom": -0.019, "r2scan_gap_ev": 0.39, "r2scan_gap_without_tail_states_ev": 1.196, "hse06_gap_ev": 0.494, "hse06_gap_without_tail_states_ev": 1.512, "relaxation": {"converged": true, "steps": 21, "energy_change_ev": -1.875, "largest_force_left_ev_per_angstrom": 0.054}, "structure_from_the_learned_potential": {"cubic_cell_side_angstrom": 13.349, "positions_angstrom": {"Ge": [[0.246, 0.165, 9.233], [4.098, 5.993, 11.37], [1.129, 13.316, 1.812], [11.744, 12.879, 12.537], [3.433, 1.046, 2.069], [2.749, 9.272, 10.627], [4.267, 3.893, 5.02], [9.404, 12.589, 3.027], [4.257, 8.344, 2.794], [8.423, 12.781, 9.609], [8.216, 8.925, 4.104], [7.466, 1.036, 5.73], [9.608, 10.928, 4.864], [10.731, 8.924, 11.769], [12.417, 6.296, 3.043], [2.788, 10.961, 7.123], [10.749, 11.715, 1.151], [12.592, 3.542, 10.118], [12.773, 7.566, 10.678], [3.579, 1.531, 4.561], [1.769, 10.403, 4.875], [12.982, 11.516, 10.624], [4.984, 4.036, 7.454], [8.051, 8.259, 1.628], [8.781, 8.518, 8.732], [10.072, 5.02, 3.334]], "Sb": [[13.086, 4.66, 7.761], [3.508, 10.995, 2.967], [8.698, 10.404, 0.053], [11.274, 0.733, 7.888]], "Se": [[3.404, 3.222, 0.974], [6.581, 3.89, 4.258], [5.745, 0.82, 12.606], [9.0, 6.758, 5.026], [11.683, 10.827, 6.109], [9.076, 1.429, 3.736], [6.271, 9.343, 5.532], [5.972, 4.417, 11.857], [6.712, 5.724, 7.585], [11.49, 8.207, 1.762], [8.964, 3.867, 9.519], [8.706, 7.356, 11.034], [12.854, 0.064, 3.622], [1.77, 1.43, 6.196], [11.799, 5.268, 11.711], [12.76, 7.317, 5.272], [6.531, 11.324, 10.343]], "Si": [[6.851, 5.885, 5.313], [1.523, 7.973, 4.757], [12.265, 10.268, 2.271], [12.95, 11.228, 4.294], [4.027, 0.821, 9.208], [0.791, 1.907, 10.831], [2.249, 13.279, 7.868], [5.186, 7.476, 4.859], [10.59, 2.278, 9.883], [4.949, 12.852, 10.881], [3.037, 2.479, 10.535], [10.091, 5.714, 10.207], [4.508, 2.757, 12.369]], "Te": [[11.083, 6.851, 8.188], [5.181, 12.915, 5.096], [3.216, 7.14, 6.46], [2.985, 4.656, 9.181], [2.105, 6.839, 2.583], [4.979, 8.14, 10.03], [6.18, 1.883, 8.465], [1.005, 9.586, 8.654], [1.07, 10.704, 1.002], [7.101, 11.73, 2.065], [9.641, 1.039, 11.901], [11.423, 3.022, 6.275], [1.574, 7.663, 12.342], [8.9, 5.814, 1.12], [8.17, 11.965, 6.8], [10.456, 10.68, 9.696], [13.321, 1.569, 13.256], [2.904, 11.689, 11.755], [5.596, 7.938, 0.659]]}}, "structure_relaxed_by_dft": {"cubic_cell_side_angstrom": 13.349, "positions_angstrom": {"Ge": [[0.253, 0.093, 9.218], [4.231, 6.2, 12.365], [1.438, 13.242, 1.863], [11.871, 12.708, 12.474], [3.88, 0.741, 1.928], [2.535, 8.97, 10.555], [3.958, 4.215, 4.691], [9.566, 12.717, 2.908], [4.2, 8.17, 2.765], [8.406, 12.736, 9.738], [8.005, 9.417, 3.96], [8.047, 1.619, 5.533], [9.62, 11.211, 4.86], [10.513, 8.824, 11.73], [12.336, 6.192, 3.144], [2.957, 10.803, 7.234], [10.911, 11.623, 1.138], [12.582, 3.558, 10.347], [12.559, 7.39, 10.526], [3.757, 1.695, 4.348], [1.797, 10.267, 5.056], [13.113, 11.295, 10.488], [4.725, 4.003, 7.156], [8.004, 8.376, 1.627], [8.576, 8.373, 8.703], [9.892, 5.292, 3.655]], "Sb": [[0.052, 5.058, 8.277], [3.507, 10.738, 3.091], [8.822, 10.394, 0.018], [11.378, 0.897, 7.851]], "Se": [[3.374, 2.983, 0.931], [6.367, 4.26, 4.032], [5.748, 0.726, 12.373], [8.818, 7.159, 5.055], [11.672, 10.79, 6.023], [9.592, 1.606, 3.589], [6.112, 9.739, 5.49], [5.931, 4.429, 11.927], [6.604, 5.573, 7.559], [11.372, 8.191, 2.01], [8.726, 3.578, 9.878], [8.481, 7.271, 11.073], [13.019, 0.005, 3.539], [1.989, 1.37, 6.074], [11.574, 5.311, 11.799], [12.847, 7.048, 5.416], [6.568, 11.191, 10.363]], "Si": [[6.764, 6.076, 5.334], [1.533, 7.859, 4.832], [12.432, 10.152, 2.298], [13.08, 11.158, 4.281], [3.913, 0.705, 9.076], [0.792, 1.796, 10.926], [2.218, 13.129, 7.726], [5.2, 7.731, 4.899], [10.606, 2.244, 9.972], [4.925, 12.724, 10.687], [3.029, 2.351, 10.5], [9.809, 5.55, 10.244], [4.504, 2.692, 12.315]], "Te": [[10.401, 6.496, 8.016], [5.846, 0.186, 4.685], [3.346, 7.23, 6.536], [2.919, 4.516, 9.171], [2.027, 6.772, 2.563], [4.766, 7.767, 10.189], [5.918, 1.856, 8.138], [1.005, 9.361, 8.447], [1.368, 10.61, 1.135], [7.135, 11.922, 2.24], [9.781, 0.897, 11.994], [12.15, 3.242, 6.521], [1.126, 7.697, 12.328], [8.599, 5.878, 1.395], [8.348, 12.433, 6.727], [10.271, 10.619, 9.645], [0.033, 1.396, 0.019], [2.76, 11.504, 11.428], [5.506, 8.305, 0.505]]}}, "run_times": ["a learned potential's quench at 0.5 K/ps in LAMMPS, 4 melts to a run, 4 runs (400 to 401 atoms): 4,543 to 8,467 s each on 4 vCPUs (AMD EPYC, Intel Xeon).", "a learned potential's quench of 6 small cells in LAMMPS (81 atoms): 221 s on 4 vCPUs (AMD EPYC).", "r²SCAN-D3 relaxation, 6 runs (79 to 82 atoms): 106 to 264 s each on 16 vCPUs (AMD EPYC).", "r²SCAN-D3 single point, 6 runs (79 to 82 atoms): 8 to 25 s each on 16 vCPUs (AMD EPYC, Intel Xeon).", "HSE06 single point, 6 runs (79 to 82 atoms): 44 to 59 s each on 16 vCPUs (AMD EPYC, Intel Xeon)."]}